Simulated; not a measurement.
{"series": "Zn clusters on bare GaN(10-10)", "what_changes": "the number of atoms", "about": "These values are gathered from the members' own records, and the series may have further members that aren't given here. A pair of members is compared in the methods that have both. The methods disagree on it if two put it in opposite orders, each by more than any stated margin, and it's otherwise too close to tell if one is within that margin. Signs are counted likewise. A percentage is null where the mean size is within the margin. Agreement between methods doesn't show that they're right.", "quantities": [{"quantity": "heaped less flat, for the whole cluster (positive if flat is lower), in eV", "methods_and_checks": ["Slab DFT in our DFT code, on the lowest flat and heaped clusters that a search with learned potentials and DFT found. Each semilocal method relaxed those, and any hybrid's or VASP's values are single points. A positive binding is a gain. One that breaks or much stretches a bond of the slab counts as reacted, and is used only where no other was found, or where most clusters react. A cluster is heaped if an atom sits on top of others, or stands over 1.2 Å above one and clearly further from the slab, so an upright one counts. Any other is called flat, and can be tilted, puckered or even three-dimensional. Either may be a saddle. This method missed our own marks against measurements. In r²SCAN+rVV10, dimers' binding on metals had a median error of 47% (0.09 eV; always guessing the measured median gives 34%), too strong in 6 of 14, with the right sign in 10 of 11 changes over 0.1 eV. Lone atoms' binding, nearly all on metals, had a median error of 26% (0.53 eV; always guessing the measured median gives 15%), too strong in 21 of 26, with the right sign in 48 of 62 changes over 0.1 eV. Whether the flat cluster of six is the lower gave the observed wetting in 50 of 59 pairs, and wrongly said 'wets' in 9 and 'does not wet' in 0, while guessing that metals alone are wetted gets 50. No nitride, silica or passivated face was among these. The search can miss a form's lowest cluster, and the slab, its mesh or a sheet's cell can be too small. A search of twice the effort from another seed, on 25 random pairs whose surface mostly stays intact, ended over 0.1 eV lower for 8 of 129 structures and as much higher for 1 (by at most 1.2 eV, or 11% of that one's binding against free atoms). It found 6 forms that the first hadn't, and missed 3. With a denser mesh (and a metal one layer thicker) or a wider sheet, the binding per atom of 12 clusters of four against free atoms moved by at most 0.09 eV (2%). Heaped less flat moved by at most 0.11 eV (10% of its mean size), but for one case whose new search missed the lowest heap, by 2.0 eV."], "members": [{"member": "2 atoms", "r²SCAN+rVV10": 0.61, "PBEsol": 0.54, "rev-vdW-DF2": 0.39, "HSE06+D3(BJ)": 0.49}, {"member": "3 atoms", "note": "Its flat form's atoms differ in height by 1.2 Å, so that form isn't a level layer.", "r²SCAN+rVV10": 0.5, "PBEsol": 0.41, "rev-vdW-DF2": 0.45}, {"member": "4 atoms", "r²SCAN+rVV10": 0.9, "PBEsol": 0.77, "rev-vdW-DF2": 0.59, "HSE06+D3(BJ)": 0.93}, {"member": "5 atoms", "r²SCAN+rVV10": 1.13, "PBEsol": 1.04, "rev-vdW-DF2": 0.63}, {"member": "6 atoms", "note": "Its own record lists doubts.", "r²SCAN+rVV10": 0.48, "PBEsol": 0.35, "rev-vdW-DF2": 0.32, "HSE06+D3(BJ)": 0.47}], "agreement": {"margin": 0.05, "all methods": {"on_each_member's_sign": {"agree": 5, "disagree": 0}, "on_each_pair's_order": {"agree": 6, "disagree": 1, "too_close_to_tell": 3}}, "PBEsol against r²SCAN+rVV10": {"on_each_member's_sign": {"agree": 5, "disagree": 0}, "on_each_pair's_order": {"agree": 9, "disagree": 0, "too_close_to_tell": 1}, "mean_difference": -0.102, "mean_absolute_difference_as_percent_of_the_mean_size": 14.1, "mean_absolute_difference_in_changes_between_members_as_percent_of_their_mean_size": 9.4}, "rev-vdW-DF2 against r²SCAN+rVV10": {"on_each_member's_sign": {"agree": 5, "disagree": 0}, "on_each_pair's_order": {"agree": 7, "disagree": 1, "too_close_to_tell": 2}, "mean_difference": -0.248, "mean_absolute_difference_as_percent_of_the_mean_size": 34.3, "mean_absolute_difference_in_changes_between_members_as_percent_of_their_mean_size": 61.8}, "HSE06+D3(BJ) against r²SCAN+rVV10": {"on_each_member's_sign": {"agree": 3, "disagree": 0}, "on_each_pair's_order": {"agree": 2, "disagree": 0, "too_close_to_tell": 1}, "mean_difference": -0.0333, "mean_absolute_difference_as_percent_of_the_mean_size": 8.0, "mean_absolute_difference_in_changes_between_members_as_percent_of_their_mean_size": 35.7}}}, {"quantity": "binding of the last atom, against a lone adatom, in eV", "methods_and_checks": ["Slab DFT in our DFT code, on the lowest flat and heaped clusters that a search with learned potentials and DFT found. Each semilocal method relaxed those, and any hybrid's or VASP's values are single points. A positive binding is a gain. One that breaks or much stretches a bond of the slab counts as reacted, and is used only where no other was found, or where most clusters react. A cluster is heaped if an atom sits on top of others, or stands over 1.2 Å above one and clearly further from the slab, so an upright one counts. Any other is called flat, and can be tilted, puckered or even three-dimensional. Either may be a saddle. This method missed our own marks against measurements. In r²SCAN+rVV10, dimers' binding on metals had a median error of 47% (0.09 eV; always guessing the measured median gives 34%), too strong in 6 of 14, with the right sign in 10 of 11 changes over 0.1 eV. Lone atoms' binding, nearly all on metals, had a median error of 26% (0.53 eV; always guessing the measured median gives 15%), too strong in 21 of 26, with the right sign in 48 of 62 changes over 0.1 eV. Whether the flat cluster of six is the lower gave the observed wetting in 50 of 59 pairs, and wrongly said 'wets' in 9 and 'does not wet' in 0, while guessing that metals alone are wetted gets 50. No nitride, silica or passivated face was among these. The search can miss a form's lowest cluster, and the slab, its mesh or a sheet's cell can be too small. A search of twice the effort from another seed, on 25 random pairs whose surface mostly stays intact, ended over 0.1 eV lower for 8 of 129 structures and as much higher for 1 (by at most 1.2 eV, or 11% of that one's binding against free atoms). It found 6 forms that the first hadn't, and missed 3. With a denser mesh (and a metal one layer thicker) or a wider sheet, the binding per atom of 12 clusters of four against free atoms moved by at most 0.09 eV (2%). Heaped less flat moved by at most 0.11 eV (10% of its mean size), but for one case whose new search missed the lowest heap, by 2.0 eV."], "members": [{"member": "2 atoms", "r²SCAN+rVV10": -0.05, "PBEsol": 0.01, "rev-vdW-DF2": -0.06, "HSE06+D3(BJ)": -0.09}, {"member": "3 atoms", "note": "Its flat form's atoms differ in height by 1.2 Å, so that form isn't a level layer.", "r²SCAN+rVV10": 0.17, "PBEsol": 0.18, "rev-vdW-DF2": 0.17}, {"member": "4 atoms", "r²SCAN+rVV10": 0.46, "PBEsol": 0.46, "rev-vdW-DF2": 0.19}, {"member": "5 atoms", "r²SCAN+rVV10": 0.7, "PBEsol": 0.73, "rev-vdW-DF2": 0.43}, {"member": "6 atoms", "note": "Its own record lists doubts.", "r²SCAN+rVV10": 0.03, "PBEsol": 0.03, "rev-vdW-DF2": 0.0}], "agreement": {"margin": 0.05, "all methods": {"on_each_member's_sign": {"agree": 3, "disagree": 0, "too_close_to_tell": 2}, "on_each_pair's_order": {"agree": 8, "disagree": 0, "too_close_to_tell": 2}}, "PBEsol against r²SCAN+rVV10": {"on_each_member's_sign": {"agree": 3, "disagree": 0, "too_close_to_tell": 2}, "on_each_pair's_order": {"agree": 9, "disagree": 0, "too_close_to_tell": 1}, "mean_difference": 0.02, "mean_absolute_difference_as_percent_of_the_mean_size": 7.1, "mean_absolute_difference_in_changes_between_members_as_percent_of_their_mean_size": 7.8}, "rev-vdW-DF2 against r²SCAN+rVV10": {"on_each_member's_sign": {"agree": 3, "disagree": 0, "too_close_to_tell": 2}, "on_each_pair's_order": {"agree": 9, "disagree": 0, "too_close_to_tell": 1}, "mean_difference": -0.116, "mean_absolute_difference_as_percent_of_the_mean_size": 41.1, "mean_absolute_difference_in_changes_between_members_as_percent_of_their_mean_size": 41.5}}}, {"quantity": "energy per atom over the bulk metal, in eV", "methods_and_checks": ["Slab DFT in our DFT code, on the lowest flat and heaped clusters that a search with learned potentials and DFT found. Each semilocal method relaxed those, and any hybrid's or VASP's values are single points. A positive binding is a gain. One that breaks or much stretches a bond of the slab counts as reacted, and is used only where no other was found, or where most clusters react. A cluster is heaped if an atom sits on top of others, or stands over 1.2 Å above one and clearly further from the slab, so an upright one counts. Any other is called flat, and can be tilted, puckered or even three-dimensional. Either may be a saddle. This method missed our own marks against measurements. In r²SCAN+rVV10, dimers' binding on metals had a median error of 47% (0.09 eV; always guessing the measured median gives 34%), too strong in 6 of 14, with the right sign in 10 of 11 changes over 0.1 eV. Lone atoms' binding, nearly all on metals, had a median error of 26% (0.53 eV; always guessing the measured median gives 15%), too strong in 21 of 26, with the right sign in 48 of 62 changes over 0.1 eV. Whether the flat cluster of six is the lower gave the observed wetting in 50 of 59 pairs, and wrongly said 'wets' in 9 and 'does not wet' in 0, while guessing that metals alone are wetted gets 50. No nitride, silica or passivated face was among these. The search can miss a form's lowest cluster, and the slab, its mesh or a sheet's cell can be too small. A search of twice the effort from another seed, on 25 random pairs whose surface mostly stays intact, ended over 0.1 eV lower for 8 of 129 structures and as much higher for 1 (by at most 1.2 eV, or 11% of that one's binding against free atoms). It found 6 forms that the first hadn't, and missed 3. With a denser mesh (and a metal one layer thicker) or a wider sheet, the binding per atom of 12 clusters of four against free atoms moved by at most 0.09 eV (2%). Heaped less flat moved by at most 0.11 eV (10% of its mean size), but for one case whose new search missed the lowest heap, by 2.0 eV."], "members": [{"member": "2 atoms", "r²SCAN+rVV10": 0.51, "PBEsol": 0.55, "rev-vdW-DF2": 0.29}, {"member": "3 atoms", "note": "Its flat form's atoms differ in height by 1.2 Å, so that form isn't a level layer.", "r²SCAN+rVV10": 0.44, "PBEsol": 0.49, "rev-vdW-DF2": 0.22}, {"member": "4 atoms", "r²SCAN+rVV10": 0.34, "PBEsol": 0.39, "rev-vdW-DF2": 0.19}, {"member": "5 atoms", "r²SCAN+rVV10": 0.23, "PBEsol": 0.28, "rev-vdW-DF2": 0.12}, {"member": "6 atoms", "note": "Its own record lists doubts.", "r²SCAN+rVV10": 0.26, "PBEsol": 0.32, "rev-vdW-DF2": 0.14}], "agreement": {"margin": 0.04, "all methods": {"on_each_member's_sign": {"agree": 5, "disagree": 0}, "on_each_pair's_order": {"agree": 8, "disagree": 0, "too_close_to_tell": 2}}, "PBEsol against r²SCAN+rVV10": {"on_each_member's_sign": {"agree": 5, "disagree": 0}, "on_each_pair's_order": {"agree": 9, "disagree": 0, "too_close_to_tell": 1}, "mean_difference": 0.05, "mean_absolute_difference_as_percent_of_the_mean_size": 14.0, "mean_absolute_difference_in_changes_between_members_as_percent_of_their_mean_size": 5.4}, "rev-vdW-DF2 against r²SCAN+rVV10": {"on_each_member's_sign": {"agree": 5, "disagree": 0}, "on_each_pair's_order": {"agree": 8, "disagree": 0, "too_close_to_tell": 2}, "mean_difference": -0.164, "mean_absolute_difference_as_percent_of_the_mean_size": 46.1, "mean_absolute_difference_in_changes_between_members_as_percent_of_their_mean_size": 43.2}}}]}